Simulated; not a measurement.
{"material": "Fm-3m Pd(110) on Pbam Ca₂SnO₄(101)", "family": "metals on semiconductors and insulators", "design": {"substrate": "Ca2SnO4", "film": "Pd", "fit": 1}, "method": "One abrupt interface between two stoichiometric slabs in vacuum, at 0 K, with the film strained to the substrate. Indices are on the axes of each space group's standard setting. Each crystal was relaxed beforehand in r²SCAN+rVV10 in VASP. The learned potential PET-MAD ranked its faces and endings, and with D3 chose the arrangement, and but for magnetic metals and some other magnets set the film's thinning and inner displacements and each slab's far face, which DFT holds as they are. r²SCAN+rVV10 in our DFT code (PAW, 480 eV, dipole correction) relaxed up to 6 Å on each side of the interface, and the same atoms of each slab alone, for up to three pairs of endings. The values are those of the pair with the highest work of separation less the cost of its two cuts, which is the potential's less what the bare slabs gain in DFT. Band edges are those of the unstrained bulk crystals in HSE06, plus any spin–orbit shift from r²SCAN in VASP, lined up by the atoms' potentials in each slab's middle, and followed to the interface along any field there.", "check_against_measurements": {"summary": "The barriers were compared with published measurements on 249 pairs, whatever face was measured and with a pair's two barriers related by its measured gap, and were 0.45 eV off for electrons and 0.53 for holes (root mean square), with the largest misses on wide gaps. Their differences between two substrates under one metal beat predicting none, though for electrons only narrowly without the gaps of over 5 eV, but those between two metals on one substrate didn't: they were 0.44 eV off against 0.38, though 70% of those measured at 0.2 eV or more had the right sign. The works were compared with those of 62 pairs, mostly from liquid drops on ceramics or glass and then raised by 28% (the median by which the solid metals' calculated surface energies exceed their liquids' measured surface tensions), and were 0.76 J/m² too high on average, most of all on nitrides, SiC and diamond, and their differences were worse than predicting none (1.04 against 0.54 J/m²). The dipole is unchecked. Where two metals' barriers were calculated to differ by 0.65 eV or more, the measured difference was typically a third of that, so a ranking of metals is the calculation's, and may not hold in real contacts. The 25 electron barriers that were calculated at 0.6 eV or less, with 1.5 eV or more for holes, were 0.5 eV too low on average. About a fifth of the library was added after this comparison: most of its magnets, ordered alloys and semimetals, every crystal of over 24 atoms, and those with Pr, Nd or a noble gas. Eleven electron barriers with those metals, seven of them Cr's, were then 0.77 eV off, or 0.43 without Cr on BN, which was 2.2 eV too low. Three more were stopped unfinished.", "properties": {"electron barrier": {"bar": "missed, with an error in a change of substrate of 0.63 eV, against a bar of 0.40 and 1.31 for predicting no change", "least_change_taken_as_resolved": "0.65 eV"}, "hole barrier": {"bar": "missed, with an error in a change of substrate of 0.80 eV, against a bar of 0.40 and 1.71 for predicting no change", "least_change_taken_as_resolved": "0.8 eV"}}, "failed": {"a barrier's change between two metals on one substrate": "an error of 0.44 eV, against a bar of 0.40 and 0.38 for predicting no change", "work of separation": "an error in a change of 1.04 J/m², against a bar of 0.45 and 0.54 for predicting no change"}}, "known_limit": "Against measurements of liquid metals on crystals with a gap, this method's works of separation did worse than predicting no change. They are those of ideal, clean faces, and can be many times the measured ones, above all on diamond, SiC and nitrides.", "warnings": ["Nothing tests how far the two crystals would react in time, or whether this interface could be grown. Other faces, endings or oxygen contents can give very different values."], "caution": "Some of these results are doubtful; see the notes after them.", "substrate": {"formula": "Ca2SnO4", "space_group": "Pbam", "lattice_lengths_A": [5.748, 9.68, 3.268], "face": "(101)", "cells_in_the_ending": 1, "outer_planes_before_relaxing": "O, CaO at 0.5 Å, CaSn at 0.9 Å, O₂ at 1.3 Å (the cut goes through a plane of O₃, and leaves it partly filled, with O)", "on_the_relaxed_bare_face": "each element's outermost atom lies at a depth of 0.0 Å for O, 0.2 Å for Ca and 0.6 Å for Sn", "hse06_gap_eV": 4.47, "r2scan_rvv10_gap_without_spin_orbit_coupling_eV": 3.46, "spin_orbit_coupling_included": true, "bare_ionisation_energy_eV": 6.29, "bare_electron_affinity_eV": 1.82}, "film": {"formula": "Pd", "space_group": "Fm-3m", "lattice_lengths_A": [3.897, 3.897, 3.897], "face": "(110)", "cells_in_the_ending": 1, "outer_planes_before_relaxing": "Pd, Pd at 1.4 Å, Pd at 2.8 Å", "note": "The lattice lengths are the unstrained crystal's, and the bare levels the strained film's.", "bare_work_function_eV": 4.89}, "fit": "6 cells of Pd(110) on 1 of Ca₂SnO₄(101), with [1-1-1] along [10-1], in 64.0 Å² and 145 atoms; the film is strained by +1.4% and −2.1% in the plane and +0.6% along its normal", "values": {"electron_barrier_eV": 1.58, "hole_barrier_eV": 2.89, "work_of_separation_J_per_m2": 1.59, "shortest_distance_across_A": 2.03, "interface_dipole_eV": 1.49}, "standard_errors": {}, "definitions": {"electron_barrier_eV": "The substrate's conduction edge less the Fermi level.", "hole_barrier_eV": "The Fermi level less the substrate's valence edge.", "work_of_separation_J_per_m2": "The energy to part the interface into two relaxed slabs, with the film still strained.", "shortest_distance_across_A": "The shortest distance between an atom of the substrate and one of the film.", "interface_dipole_eV": "How far joining raises the film's levels against the substrate's, from where a common vacuum level puts them."}, "search": ["the learned potential PET-MAD, with D3's dispersion, relaxed 32 placings, and has a work of separation of 1.62 J/m² for this one", "Ca₂SnO₄ ends, before relaxing and in one cell of its face, in O, CaO at 0.5 Å, CaSn at 0.9 Å, O₂ at 1.3 Å (the cut goes through a plane of O₃, and leaves it partly filled, with O)"], "other_endings": [], "bonding": "shortest distance across 2.03 Å (Pd–O, the film's atom first); contacts within 1.17 times their covalent radii and 0.7 Å of both atoms' shortest: Pd–O 6.2 per nm² at 2.03–2.22 Å, Pd–Ca 6.2 per nm² at 2.79–3.48 Å, Pd–Sn 1.6 per nm² at 2.84 Å", "structure": {"cell_A": [[6.612, 0.0, 0.0], [0.0, 9.68, 0.0], [0.0, 0.0, 43.2]], "symbols": "O O Ca Sn Ca O O O O Ca Sn Ca O O O O Ca Sn Ca O O O O Ca Sn Ca O O O O Ca Sn Ca O O O O Ca Sn Ca O O O O Ca Sn Ca O O O O Ca Sn Ca O O O O Ca Sn Ca O O O O Ca Sn Ca O O O O Ca Sn Ca O O O O Ca Sn Ca O O O O Ca Sn Ca O O Pd Pd Pd Pd Pd Pd Pd Pd Pd Pd Pd Pd Pd Pd Pd Pd Pd Pd Pd Pd Pd Pd Pd Pd Pd Pd Pd Pd Pd Pd Pd Pd Pd Pd Pd Pd Pd Pd Pd Pd Pd Pd Pd Pd Pd Pd Pd Pd Pd Pd Pd Pd Pd Pd", "substrate_atoms": 91, "positions_from_the_learned_potential_A": [[1.82, 4.42, 6.56], [5.6, 3.1, 6.56], [2.65, 6.39, 6.79], [6.51, 4.74, 7.12], [3.4, 2.91, 7.02], [0.43, 6.71, 7.22], [4.24, 0.36, 7.73], [4.54, 5.5, 7.72], [1.66, 1.76, 8.01], [5.3, 7.93, 8.13], [2.44, 0.05, 8.58], [6.0, 1.69, 8.37], [2.93, 7.76, 8.63], [0.11, 4.41, 9.15], [0.43, 9.14, 9.15], [4.08, 3.01, 9.32], [1.09, 6.63, 9.59], [4.74, 4.87, 9.76], [1.83, 3.11, 9.95], [5.44, 6.75, 10.16], [2.65, 0.42, 10.58], [2.83, 5.35, 10.55], [0.0, 1.85, 10.76], [3.62, 7.9, 11.01], [0.64, 9.67, 11.21], [4.36, 1.8, 11.35], [1.34, 7.8, 11.59], [5.1, 4.36, 11.83], [5.33, 9.21, 11.96], [2.47, 2.97, 12.21], [6.11, 6.6, 12.4], [3.15, 4.84, 12.6], [0.2, 3.08, 12.8], [3.84, 6.71, 12.99], [0.98, 0.48, 13.25], [1.21, 5.32, 13.38], [4.97, 1.87, 13.63], [2.0, 7.92, 13.82], [5.65, 0.0, 14.02], [2.7, 1.76, 14.22], [6.34, 7.81, 14.41], [3.48, 4.36, 14.67], [3.71, 9.21, 14.8], [0.86, 2.97, 15.05], [4.5, 6.6, 15.24], [1.54, 4.84, 15.44], [5.2, 3.08, 15.64], [2.22, 6.71, 15.83], [5.98, 0.48, 16.09], [6.21, 5.32, 16.22], [3.35, 1.87, 16.47], [0.38, 7.92, 16.66], [4.04, 0.0, 16.86], [1.08, 1.76, 17.06], [4.72, 7.81, 17.25], [1.87, 4.36, 17.51], [2.1, 9.21, 17.64], [5.85, 2.97, 17.89], [2.88, 6.6, 18.08], [6.54, 4.84, 18.28], [3.58, 3.08, 18.48], [0.61, 6.71, 18.67], [4.36, 0.48, 18.93], [4.6, 5.3, 19.05], [1.74, 1.88, 19.3], [5.37, 7.92, 19.51], [2.42, 0.01, 19.68], [6.07, 1.77, 19.89], [3.08, 7.83, 20.1], [0.26, 4.34, 20.34], [0.44, 9.28, 20.42], [4.27, 2.93, 20.75], [1.26, 6.54, 20.95], [4.94, 4.82, 21.09], [2.01, 3.05, 21.29], [5.58, 6.71, 21.51], [2.72, 0.55, 21.75], [3.0, 5.24, 21.78], [0.12, 1.9, 22.22], [3.68, 8.06, 22.36], [0.75, 0.01, 22.45], [4.44, 1.7, 22.87], [1.46, 7.92, 22.85], [5.2, 4.28, 23.15], [5.49, 9.25, 23.3], [2.67, 2.93, 23.59], [6.24, 6.88, 23.75], [3.29, 4.88, 23.82], [0.44, 3.25, 24.06], [3.98, 6.73, 24.16], [1.31, 5.31, 24.02], [0.91, 1.05, 36.64], [3.12, 0.25, 35.36], [0.91, 1.06, 33.94], [3.11, 0.25, 32.57], [0.91, 1.05, 31.21], [3.12, 0.25, 29.83], [0.92, 1.04, 28.44], [3.13, 0.23, 27.05], [0.99, 0.87, 25.62], [0.91, 5.89, 36.64], [3.12, 5.09, 35.36], [0.91, 5.9, 33.94], [3.11, 5.09, 32.57], [0.91, 5.89, 31.21], [3.11, 5.07, 29.86], [0.88, 5.9, 28.52], [3.09, 5.07, 27.17], [0.93, 5.82, 25.96], [3.12, 2.66, 36.64], [5.32, 1.86, 35.36], [3.12, 2.67, 33.94], [5.32, 1.86, 32.57], [3.11, 2.67, 31.21], [5.33, 1.85, 29.81], [3.15, 2.63, 28.4], [5.36, 1.85, 26.96], [3.08, 2.59, 25.7], [3.12, 7.5, 36.64], [5.32, 6.7, 35.36], [3.12, 7.51, 33.94], [5.32, 6.7, 32.57], [3.11, 7.51, 31.21], [5.3, 6.72, 29.85], [3.08, 7.52, 28.49], [5.29, 6.75, 27.11], [3.11, 7.57, 25.78], [5.32, 4.28, 36.64], [0.91, 3.47, 35.36], [5.32, 4.28, 33.94], [0.91, 3.47, 32.57], [5.32, 4.28, 31.21], [0.93, 3.45, 29.84], [5.33, 4.27, 28.49], [0.89, 3.39, 27.09], [5.2, 4.34, 25.83], [5.32, 9.12, 36.64], [0.91, 8.31, 35.36], [5.32, 9.12, 33.94], [0.91, 8.31, 32.57], [5.32, 9.12, 31.21], [0.88, 8.33, 29.83], [5.31, 9.15, 28.38], [0.89, 8.3, 27.05], [5.31, 9.23, 25.53]], "relaxed_positions_A": [[1.82, 4.42, 6.56], [5.6, 3.1, 6.56], [2.65, 6.39, 6.79], [6.51, 4.74, 7.12], [3.4, 2.91, 7.02], [0.43, 6.71, 7.22], [4.24, 0.36, 7.73], [4.54, 5.5, 7.72], [1.66, 1.76, 8.01], [5.3, 7.93, 8.13], [2.44, 0.05, 8.58], [6.0, 1.69, 8.37], [2.93, 7.76, 8.63], [0.11, 4.41, 9.15], [0.43, 9.14, 9.15], [4.08, 3.01, 9.32], [1.09, 6.63, 9.59], [4.74, 4.87, 9.76], [1.83, 3.11, 9.95], [5.44, 6.75, 10.16], [2.65, 0.42, 10.58], [2.83, 5.35, 10.55], [0.0, 1.85, 10.76], [3.62, 7.9, 11.01], [0.64, 9.67, 11.21], [4.36, 1.8, 11.35], [1.34, 7.8, 11.59], [5.1, 4.36, 11.83], [5.33, 9.21, 11.96], [2.47, 2.97, 12.21], [6.11, 6.6, 12.4], [3.15, 4.84, 12.6], [0.2, 3.08, 12.8], [3.84, 6.71, 12.99], [0.98, 0.48, 13.25], [1.21, 5.32, 13.38], [4.97, 1.87, 13.63], [2.0, 7.92, 13.82], [5.65, 0.0, 14.02], [2.7, 1.76, 14.22], [6.34, 7.81, 14.41], [3.48, 4.36, 14.67], [3.71, 9.21, 14.8], [0.86, 2.97, 15.05], [4.5, 6.6, 15.24], [1.54, 4.84, 15.44], [5.2, 3.08, 15.64], [2.22, 6.71, 15.83], [5.98, 0.48, 16.09], [6.21, 5.32, 16.22], [3.35, 1.87, 16.47], [0.38, 7.92, 16.66], [4.04, 0.0, 16.86], [1.08, 1.76, 17.06], [4.72, 7.81, 17.25], [1.87, 4.36, 17.51], [2.1, 9.21, 17.64], [5.85, 2.97, 17.89], [2.88, 6.6, 18.08], [6.54, 4.84, 18.28], [3.58, 3.08, 18.48], [0.61, 6.71, 18.67], [4.36, 0.48, 18.93], [4.6, 5.31, 19.04], [1.74, 1.88, 19.3], [5.37, 7.91, 19.51], [2.42, 0.01, 19.68], [6.06, 1.77, 19.89], [3.08, 7.83, 20.1], [0.26, 4.34, 20.34], [0.44, 9.28, 20.42], [4.26, 2.93, 20.74], [1.26, 6.55, 20.96], [4.94, 4.82, 21.09], [2.0, 3.05, 21.29], [5.59, 6.7, 21.51], [2.72, 0.55, 21.74], [3.0, 5.25, 21.77], [0.12, 1.9, 22.22], [3.68, 8.04, 22.37], [0.75, 0.02, 22.45], [4.43, 1.71, 22.84], [1.45, 7.92, 22.85], [5.18, 4.25, 23.13], [5.48, 9.25, 23.29], [2.66, 2.92, 23.58], [6.25, 6.88, 23.75], [3.29, 4.87, 23.82], [0.42, 3.24, 24.06], [3.99, 6.72, 24.15], [1.3, 5.3, 23.99], [0.92, 1.06, 36.65], [3.12, 0.25, 35.37], [0.92, 1.06, 33.96], [3.12, 0.25, 32.58], [0.91, 1.06, 31.23], [3.13, 0.26, 29.83], [0.93, 1.04, 28.45], [3.13, 0.23, 27.05], [0.98, 0.88, 25.65], [0.92, 5.9, 36.65], [3.12, 5.09, 35.37], [0.92, 5.9, 33.96], [3.12, 5.09, 32.58], [0.91, 5.9, 31.23], [3.12, 5.08, 29.88], [0.87, 5.91, 28.51], [3.1, 5.08, 27.19], [0.93, 5.8, 25.96], [3.12, 2.67, 36.65], [5.33, 1.87, 35.37], [3.12, 2.68, 33.96], [5.32, 1.87, 32.58], [3.12, 2.67, 31.23], [5.34, 1.85, 29.81], [3.16, 2.64, 28.4], [5.36, 1.84, 26.97], [3.07, 2.61, 25.69], [3.12, 7.51, 36.65], [5.33, 6.71, 35.37], [3.12, 7.52, 33.96], [5.32, 6.71, 32.58], [3.12, 7.51, 31.23], [5.31, 6.73, 29.86], [3.08, 7.52, 28.5], [5.29, 6.76, 27.09], [3.13, 7.54, 25.8], [5.33, 4.28, 36.65], [0.92, 3.48, 35.37], [5.33, 4.29, 33.96], [0.92, 3.48, 32.58], [5.32, 4.28, 31.23], [0.94, 3.46, 29.85], [5.33, 4.28, 28.52], [0.9, 3.39, 27.1], [5.2, 4.35, 25.86], [5.33, 9.12, 36.65], [0.92, 8.32, 35.37], [5.33, 9.13, 33.96], [0.92, 8.32, 32.58], [5.32, 9.13, 31.23], [0.89, 8.34, 29.83], [5.31, 9.14, 28.37], [0.89, 8.3, 27.04], [5.3, 9.24, 25.5]], "largest_force_eV_per_A": 0.049}, "notes_on_the_results": {"warnings": ["Ca₂SnO₄'s bare levels, and so the dipole, are those of its partly filled plane, and may be far from a real surface's. So may the line-up, where the crystals hardly bond."]}, "run_times": ["structure search with the learned potential PET-MAD and D3 (145 atoms): 339 s on 16 vCPUs (AMD EPYC).", "r²SCAN+rVV10 potentials and edges of a bulk crystal in our DFT code (14 atoms): 17 s on 16 vCPUs (Intel Xeon).", "HSE06 band edges of a bulk crystal in our DFT code (14 atoms): 13 s on 16 vCPUs (AMD EPYC).", "r²SCAN+rVV10 relaxation of a slab in our DFT code, 3 runs (54 to 145 atoms): 50 to 773 s each on 16 vCPUs (AMD EPYC).", "r²SCAN+rVV10 single point of a slab in our DFT code, 3 runs (54 to 145 atoms): 34 to 497 s each on 16 vCPUs (AMD EPYC)."]}